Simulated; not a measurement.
{"title": "A surface atom takes a neighbour's end group (the surface: diamond(100)-(2×1), with one F on each dimer atom; the site: 1; the atom's end groups: F₃; the atom's bonds to the solid: 1; the earlier steps: 2 × F₂; the group that moves: F)", "sort": "a surface atom takes a neighbour's end group", "series": [{"series": "A surface atom takes a neighbour's end group (the atom's end groups: F₃; the atom's bonds to the solid: 1; the earlier steps: 2 × F₂; the group that moves: F)", "what_changes": "the surface and its site", "here": "diamond(100)-(2×1), with one F on each dimer atom; site 1; (*C)CF₃"}], "method": "The structures were to be converged with r²SCAN+rVV10 on a slab, in VASP 6.6.1, after any search for them with a learned potential.", "no_result": "The step wasn't searched, since the product of the earlier step (*C)₂CF₂ + F₂(g) → (*C)CF₃ + *CF rearranged as it relaxed. ", "run_times": ["r²SCAN+rVV10 relaxation in VASP, with the learned potential PET-MAD choosing the steps, 6 runs (160 to 164 atoms): 526 to 5,600 s each on 32 vCPUs (AMD EPYC).", "r²SCAN+rVV10 single point in VASP, after a rough start in RPBE, 6 runs (160 to 164 atoms): 366 to 3,063 s each on 32 vCPUs (AMD EPYC, Intel Xeon).", "search for the lowest product with the learned potential PET-MAD and D3(BJ), 3 runs (162 to 164 atoms): 312 to 656 s each on 16 vCPUs (AMD EPYC).", "r²SCAN+rVV10 relaxation of a molecule in VASP, with the learned potential PET-MAD choosing the steps (2 atoms): 123 s on 8 vCPUs (AMD EPYC).", "r²SCAN+rVV10 single point of a molecule in VASP, after a rough start in RPBE (2 atoms): 95 s on 8 vCPUs (AMD EPYC)."]}